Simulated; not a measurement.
{"material": "Fm-3m Ir(100) on P-6m2 GaSe(0001)", "family": "metals on semiconductors and insulators", "design": {"substrate": "GaSe", "film": "Ir", "fit": 1}, "method": "One abrupt interface between two stoichiometric slabs in vacuum, at 0 K, with the film strained to the substrate. Indices are on the axes of each space group's standard setting. Each crystal was relaxed beforehand in r²SCAN+rVV10 in VASP. The learned potential PET-MAD ranked its faces and endings, and with D3 chose the arrangement, and but for magnetic metals and some other magnets set the film's thinning and inner displacements and each slab's far face, which DFT holds as they are. r²SCAN+rVV10 in our DFT code (PAW, 480 eV, dipole correction) relaxed up to 6 Å on each side of the interface, and the same atoms of each slab alone, for up to three pairs of endings. The values are those of the pair with the highest work of separation less the cost of its two cuts, which is the potential's less what the bare slabs gain in DFT. Band edges are those of the unstrained bulk crystals in HSE06, plus any spin–orbit shift from r²SCAN in VASP, lined up by the atoms' potentials in each slab's middle, and followed to the interface along any field there.", "check_against_measurements": {"summary": "The barriers were compared with published measurements on 249 pairs, whatever face was measured and with a pair's two barriers related by its measured gap, and were 0.45 eV off for electrons and 0.53 for holes (root mean square), with the largest misses on wide gaps. Their differences between two substrates under one metal beat predicting none, though for electrons only narrowly without the gaps of over 5 eV, but those between two metals on one substrate didn't: they were 0.44 eV off against 0.38, though 70% of those measured at 0.2 eV or more had the right sign. The works were compared with those of 62 pairs, mostly from liquid drops on ceramics or glass and then raised by 28% (the median by which the solid metals' calculated surface energies exceed their liquids' measured surface tensions), and were 0.76 J/m² too high on average, most of all on nitrides, SiC and diamond, and their differences were worse than predicting none (1.04 against 0.54 J/m²). The dipole is unchecked. Where two metals' barriers were calculated to differ by 0.65 eV or more, the measured difference was typically a third of that, so a ranking of metals is the calculation's, and may not hold in real contacts. The 25 electron barriers that were calculated at 0.6 eV or less, with 1.5 eV or more for holes, were 0.5 eV too low on average. About a fifth of the library was added after this comparison: most of its magnets, ordered alloys and semimetals, every crystal of over 24 atoms, and those with Pr, Nd or a noble gas. Eleven electron barriers with those metals, seven of them Cr's, were then 0.77 eV off, or 0.43 without Cr on BN, which was 2.2 eV too low. Three more were stopped unfinished.", "properties": {"electron barrier": {"bar": "missed, with an error in a change of substrate of 0.63 eV, against a bar of 0.40 and 1.31 for predicting no change", "least_change_taken_as_resolved": "0.65 eV"}, "hole barrier": {"bar": "missed, with an error in a change of substrate of 0.80 eV, against a bar of 0.40 and 1.71 for predicting no change", "least_change_taken_as_resolved": "0.8 eV"}}, "failed": {"a barrier's change between two metals on one substrate": "an error of 0.44 eV, against a bar of 0.40 and 0.38 for predicting no change", "work of separation": "an error in a change of 1.04 J/m², against a bar of 0.45 and 0.54 for predicting no change"}}, "known_limit": "Against measurements of liquid metals on crystals with a gap, this method's works of separation did worse than predicting no change. They are those of ideal, clean faces, and can be many times the measured ones, above all on diamond, SiC and nitrides.", "warnings": ["Nothing tests how far the two crystals would react in time, or whether this interface could be grown. Other faces, endings or oxygen contents can give very different values."], "substrate": {"formula": "GaSe", "space_group": "P-6m2", "lattice_lengths_A": [3.76, 3.76, 16.028], "face": "(0001)", "cells_in_the_ending": 1, "outer_planes_before_relaxing": "Se, Ga at 1.2 Å", "on_the_relaxed_bare_face": "each element's outermost atom lies at a depth of 0.0 Å for Se and 1.2 Å for Ga", "hse06_gap_eV": 1.78, "r2scan_rvv10_gap_without_spin_orbit_coupling_eV": 1.39, "spin_orbit_coupling_included": true, "bare_ionisation_energy_eV": 5.43, "bare_electron_affinity_eV": 3.65}, "film": {"formula": "Ir", "space_group": "Fm-3m", "lattice_lengths_A": [3.833, 3.833, 3.833], "face": "(100)", "cells_in_the_ending": 1, "outer_planes_before_relaxing": "Ir, Ir at 1.9 Å", "note": "The lattice lengths are the unstrained crystal's, and the bare levels the strained film's.", "bare_work_function_eV": 5.73}, "fit": "5 cells of Ir(100) on 3 of GaSe(0001), with [001] along [11-20], in 36.7 Å² and 83 atoms; the film is strained by +1.9% and −1.9% in the plane and +0.1% along its normal", "values": {"electron_barrier_eV": 0.79, "hole_barrier_eV": 0.99, "work_of_separation_J_per_m2": 1.18, "shortest_distance_across_A": 2.49, "interface_dipole_eV": 1.29}, "standard_errors": {"electron_barrier_eV": 0.01, "hole_barrier_eV": 0.01}, "definitions": {"electron_barrier_eV": "The substrate's conduction edge less the Fermi level.", "hole_barrier_eV": "The Fermi level less the substrate's valence edge.", "work_of_separation_J_per_m2": "The energy to part the interface into two relaxed slabs, with the film still strained.", "shortest_distance_across_A": "The shortest distance between an atom of the substrate and one of the film.", "interface_dipole_eV": "How far joining raises the film's levels against the substrate's, from where a common vacuum level puts them.", "standard_errors": "Rough allowances for tied endings, a field in a slab, charge in r²SCAN's bands or a semimetal's gap on the k-mesh. They aren't statistical, and leave out the method's own error."}, "search": ["the learned potential PET-MAD, with D3's dispersion, relaxed 32 placings of 2 pairs of endings, and has a work of separation of 1.11 J/m² for this one", "GaSe ends, before relaxing and in one cell of its face, in Se, Ga at 1.2 Å"], "other_endings": ["in the same DFT with GaSe ending in another arrangement of the same planes, which ranks 0.01 J/m² behind: electron barrier 0.77 eV, hole barrier 1.01 eV, dipole +1.30 eV and work of separation 1.17 J/m², with a bare ionisation energy of 5.44 eV for GaSe and Ir–Se nearest across (its joined cell's furthest atom, of Se, moved 0.22 Å)", "another pair of endings ties with the first, in this ranking or in the potential's alone, so its values could have come first"], "bonding": "shortest distance across 2.49 Å (Ir–Se, the film's atom first); contacts within 1.17 times their covalent radii and 0.7 Å of both atoms' shortest: Ir–Se 10.9 per nm² at 2.49–2.67 Å", "structure": {"cell_A": [[3.76, 0.0, 0.0], [-1.88, 9.768, 0.0], [0.0, 0.0, 56.0]], "symbols": "Se Ga Ga Se Se Ga Ga Se Se Ga Ga Se Se Ga Ga Se Se Ga Ga Se Se Ga Ga Se Se Ga Ga Se Se Ga Ga Se Se Ga Ga Se Se Ga Ga Se Se Ga Ga Se Se Ga Ga Se Ir Ir Ir Ir Ir Ir Ir Ir Ir Ir Ir Ir Ir Ir Ir Ir Ir Ir Ir Ir Ir Ir Ir Ir Ir Ir Ir Ir Ir Ir Ir Ir Ir Ir Ir", "substrate_atoms": 48, "positions_from_the_learned_potential_A": [[3.76, 0.0, 6.7], [-0.0, 2.17, 7.86], [0.0, 2.17, 10.3], [0.0, 0.0, 11.46], [1.88, 1.09, 14.73], [0.0, 0.0, 15.88], [0.0, 0.0, 18.32], [1.88, 1.09, 19.47], [0.0, 0.0, 22.74], [0.0, 2.17, 23.9], [0.0, 2.17, 26.33], [0.0, 0.0, 27.49], [1.88, 1.09, 30.75], [3.75, 0.01, 31.91], [0.03, 0.02, 34.38], [1.87, 1.09, 35.63], [1.88, 3.26, 6.7], [1.88, 5.43, 7.86], [1.88, 5.43, 10.3], [1.88, 3.26, 11.46], [0.0, 4.34, 14.73], [1.88, 3.26, 15.88], [1.88, 3.26, 18.32], [0.0, 4.34, 19.47], [1.88, 3.26, 22.74], [1.88, 5.43, 23.9], [1.88, 5.43, 26.33], [1.88, 3.26, 27.49], [0.0, 4.34, 30.75], [1.87, 3.25, 31.9], [1.79, 3.21, 34.35], [-0.11, 4.31, 35.53], [-0.0, 6.52, 6.7], [-0.0, 8.69, 7.86], [0.0, 8.68, 10.3], [0.0, 6.51, 11.46], [1.88, 7.6, 14.73], [0.0, 6.51, 15.88], [0.0, 6.51, 18.32], [1.88, 7.6, 19.47], [0.0, 6.51, 22.74], [0.0, 8.68, 23.9], [0.0, 8.68, 26.33], [0.0, 6.51, 27.49], [1.88, 7.6, 30.75], [0.01, 6.51, 31.91], [0.12, 6.49, 34.37], [2.06, 7.61, 35.54], [2.88, 0.01, 49.3], [1.0, 0.01, 47.48], [2.88, 0.02, 45.55], [1.0, 0.02, 43.62], [2.88, 0.02, 41.69], [0.98, 0.0, 39.77], [2.87, 0.01, 37.94], [2.88, 3.92, 49.3], [1.0, 3.92, 47.48], [2.88, 3.92, 45.55], [1.0, 3.92, 43.62], [2.88, 3.92, 41.69], [1.04, 3.91, 39.75], [2.89, 3.93, 37.88], [1.0, 1.97, 49.3], [2.88, 1.97, 47.48], [1.0, 1.97, 45.55], [2.88, 1.97, 43.62], [1.0, 1.97, 41.69], [2.9, 1.98, 39.76], [1.0, 1.97, 37.91], [-0.88, 7.83, 49.3], [1.0, 7.83, 47.48], [-0.88, 7.83, 45.55], [1.0, 7.83, 43.62], [-0.88, 7.83, 41.7], [0.96, 7.83, 39.75], [-0.89, 7.83, 37.88], [1.0, 5.88, 49.3], [-0.88, 5.88, 47.48], [1.0, 5.88, 45.55], [-0.88, 5.88, 43.62], [1.0, 5.88, 41.69], [-0.88, 5.87, 39.79], [1.01, 5.87, 37.96]], "relaxed_positions_A": [[3.76, 0.0, 6.7], [-0.0, 2.17, 7.86], [0.0, 2.17, 10.3], [0.0, 0.0, 11.46], [1.88, 1.09, 14.73], [0.0, 0.0, 15.88], [0.0, 0.0, 18.32], [1.88, 1.09, 19.47], [0.0, 0.0, 22.74], [0.0, 2.17, 23.9], [0.0, 2.17, 26.33], [0.0, 0.0, 27.49], [1.88, 1.09, 30.75], [3.76, 0.01, 31.92], [0.05, 0.01, 34.37], [1.89, 1.05, 35.67], [1.88, 3.26, 6.7], [1.88, 5.43, 7.86], [1.88, 5.43, 10.3], [1.88, 3.26, 11.46], [0.0, 4.34, 14.73], [1.88, 3.26, 15.88], [1.88, 3.26, 18.32], [0.0, 4.34, 19.47], [1.88, 3.26, 22.74], [1.88, 5.43, 23.9], [1.88, 5.43, 26.33], [1.88, 3.26, 27.49], [0.0, 4.34, 30.75], [1.87, 3.25, 31.91], [1.83, 3.2, 34.36], [-0.08, 4.3, 35.56], [-0.0, 6.52, 6.7], [-0.0, 8.69, 7.86], [0.0, 8.68, 10.3], [0.0, 6.51, 11.46], [1.88, 7.6, 14.73], [0.0, 6.51, 15.88], [0.0, 6.51, 18.32], [1.88, 7.6, 19.47], [0.0, 6.51, 22.74], [0.0, 8.68, 23.9], [0.0, 8.68, 26.33], [0.0, 6.51, 27.49], [1.88, 7.6, 30.75], [0.01, 6.51, 31.91], [0.1, 6.48, 34.36], [2.04, 7.58, 35.55], [2.87, 0.02, 49.3], [0.99, 0.02, 47.48], [2.87, 0.02, 45.55], [0.99, 0.02, 43.62], [2.86, 0.02, 41.69], [0.97, 0.03, 39.77], [2.86, 0.01, 37.93], [2.87, 3.93, 49.3], [0.99, 3.93, 47.48], [2.87, 3.93, 45.55], [0.99, 3.93, 43.62], [2.87, 3.92, 41.7], [1.02, 3.93, 39.76], [2.88, 3.93, 37.89], [0.99, 1.97, 49.3], [2.87, 1.97, 47.48], [0.99, 1.97, 45.55], [2.87, 1.97, 43.62], [1.0, 1.98, 41.69], [2.89, 1.97, 39.76], [0.98, 1.98, 37.92], [-0.89, 7.83, 49.3], [0.99, 7.83, 47.48], [-0.89, 7.83, 45.55], [0.99, 7.83, 43.62], [-0.9, 7.84, 41.69], [0.95, 7.84, 39.75], [-0.9, 7.84, 37.89], [0.99, 5.88, 49.3], [-0.89, 5.88, 47.48], [0.99, 5.88, 45.55], [-0.89, 5.88, 43.62], [0.99, 5.88, 41.7], [-0.89, 5.88, 39.77], [0.99, 5.88, 37.96]], "largest_force_eV_per_A": 0.05}, "run_times": ["structure search with the learned potential PET-MAD and D3 (83 atoms): 149 s on 16 vCPUs (AMD EPYC).", "r²SCAN+rVV10 potentials and edges of a bulk crystal in our DFT code (8 atoms): 5 s on 16 vCPUs (AMD EPYC).", "HSE06 band edges of a bulk crystal in our DFT code (8 atoms): 9 s on 16 vCPUs (AMD EPYC).", "r²SCAN+rVV10 relaxation of a slab in our DFT code, 5 runs (35 to 83 atoms): 38 to 568 s each on 16 vCPUs (Intel Xeon).", "r²SCAN+rVV10 single point of a slab in our DFT code, 5 runs (35 to 83 atoms): 60 to 709 s each on 16 vCPUs (Intel Xeon)."]}